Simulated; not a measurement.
{"formula": "Cs3WS4", "space_group": "Pnma", "property": "orbital make-up of the electronic states", "method": {"name": "r²SCAN+rVV10, with Löwdin's projections of the states", "program": "our DFT code", "known_error": "In our tests on 61 crystals, our DFT code and VASP agreed within 0.05 eV on a centre and 1 point on a share nine times in ten, but another choice of orbitals often changes a share by 10 to 60% of itself, and typically moves a centre by 0.1 eV, or by 0.3 for an early metal's d and 0.7 for a metal's p."}, "notes": ["Our DFT code projects the states on free atoms' orbitals, made orthogonal by Löwdin's method, and our own script averages over energy, so counts and shares are approximate.", "A shell's centre is the mean energy of the middle 80% of its filled states, over all its element's atoms, and its marks are the means around their 10% and 90% points. Its count includes its share of the bonds, so a formally empty shell has one too.", "Energies are from the valence-band top, and states are counted down to −17 eV. A shell may have gaps between its marks, so its centre is a mean and needn't be a level. Weight in a distant band can pull a mark far out, and the centre too.", "The shares of the highest filled and the lowest empty state are means over any states that are degenerate with them. Those within 0.3 eV can differ, since a flatter band nearby can outweigh that state.", "The rest of the states lies in shells that aren't named, such as most elements' outer s, or in no orbital, as between the atoms. Most metals' empty p shells aren't projected on, so their neighbours' counts and shares take in part of that weight.", "The empty d shell of Cs isn't projected on, so the other atoms' shares take in part of that weight.", "These states are calculated without spin–orbit coupling, which would split Cs 5p and W 5d.", "The remaining notes are on the crystal's structure and ground state.", "The magnetic orders were compared without spin–orbit coupling, which is strong on W, and can change which is lowest.", "r²SCAN+rVV10 can choose the wrong magnetic order, or give one to a crystal that really has none."], "caution": "The crystal's structure or ground state is in some doubt; see the notes after the results.", "values": {"filled_shells": {"Cs 5p": {"electrons_per_atom": 6.0, "centre_eV": -9.71, "lower_mark_eV": -10.2, "upper_mark_eV": -9.4}, "W 5d": {"electrons_per_atom": 4.7, "centre_eV": null, "lower_mark_eV": null, "upper_mark_eV": -1.7}, "S 3p": {"electrons_per_atom": 4.8, "centre_eV": -3.74, "lower_mark_eV": -5.1, "upper_mark_eV": -2.6}}, "shares_within_0.3_eV_of_the_valence_band_top_percent": {"W 5d": 51, "S 3p": 38, "the rest": 11}, "shares_within_0.3_eV_of_the_conduction_band_bottom_percent": {"W 5d": 54, "S 3p": 34, "the rest": 12}, "shares_of_the_highest_filled_state_percent": {"W 5d": 50, "S 3p": 41, "the rest": 10}, "shares_of_the_lowest_empty_state_percent": {"W 5d": 54, "S 3p": 31, "the rest": 15}}, "structure": {"cell": {"a": 9.791, "b": 11.391, "c": 9.914}, "sites": [["Cs", "4c", 0.1501, 0.25, 0.0837], ["Cs", "8d", 0.0409, 0.5387, 0.294], ["W", "4c", 0.2256, 0.25, 0.519], ["S", "4c", 0.0158, 0.25, 0.4263], ["S", "4c", 0.214, 0.25, 0.7446], ["S", "8d", 0.1713, 0.5827, 0.9593]], "relaxed_in": "r²SCAN+rVV10", "starting_structure": "a guess, made by putting other elements into another crystal's structure, and relaxing or resizing it with learned potentials"}, "ground_state": {"method": "r²SCAN+rVV10", "program": "our DFT code", "energy_above_hull_meV_per_atom": 0, "magnetic_order": "antiferromagnetic"}, "notes_on_the_results": {"notes": ["Part of W 5d lies far down, among the s bands, which pull its lower mark down to −9.2 eV, and can pull its centre too, which comes out at −4.59 eV, so neither is given as a value.", "The highest energy at which Cs 5p holds most of the states is −9.34 eV, and the next band begins 3.90 eV above that.", "The remaining notes are on the crystal's structure and ground state.", "Calculated moments can open a gap as narrow as this crystal's in one that is really a metal, as r²SCAN's do in TaSe₂, though a real gap may also be wider."]}, "run_times": {"this_property": ["Our DFT code, r²SCAN+rVV10 single point with density of states (32 atoms, 3×3×3 k-mesh, 180-point k-mesh for the density of states, spin-polarised): 11 min on 16 vCPUs (Intel Xeon)."]}}